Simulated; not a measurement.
{"series": "Adsorption of the compounds SiX4 on bare α-quartz SiO₂(0001), closed by siloxane bridges", "what_changes": "the ligands", "about": "These values are gathered from the members' own records, and the series may have further members that aren't given here. A pair of members is compared in the methods that have both. The methods disagree on it if two put it in opposite orders, each by more than any stated margin, and it's otherwise too close to tell if one is within that margin. Signs are counted likewise. A percentage is null where the mean size is within the margin. Agreement between methods doesn't show that they're right.", "quantities": [{"quantity": "adsorption energy, in eV", "methods_and_checks": ["Plane-wave PAW DFT, with one adsorbate in a periodic slab's cell. A learned potential proposed the poses, r²SCAN+rVV10 relaxed the best, and the other functionals took its lowest structure, which they relaxed again on metals and left as it was elsewhere, so another form may be lower in them. Each value is for the lowest structure found in which the adsorbate stays whole, counted from the clean slab and the free adsorbate, and is negative for binding. A member that reacted in every start, or in effect in its lowest structure, is missing. Reactions weren't searched for and no barrier was calculated, so a member with no remark on a lower product may be only metastable too. Members can also differ in their cell, as each one's coverage shows, and unlike surfaces in their slab's thickness and in how fully they're ended."], "members": [{"member": "SiH4", "note": "0.7 per nm²; no bond to the surface; its class is unchecked against measurements", "r²SCAN+rVV10": -0.17, "rev-vdW-DF2": -0.17, "RPBE-D3": -0.19, "HSE06-D3": -0.24, "ωB97M-V": -0.2}, {"member": "SiF4", "note": "0.7 per nm²; no bond to the surface; its class is unchecked against measurements", "r²SCAN+rVV10": -0.28, "rev-vdW-DF2": -0.2, "RPBE-D3": -0.21, "HSE06-D3": -0.27, "ωB97M-V": -0.27}, {"member": "SiCl4", "note": "0.7 per nm²; no bond to the surface; its class is unchecked against measurements", "r²SCAN+rVV10": -0.34, "rev-vdW-DF2": -0.3, "RPBE-D3": -0.36, "HSE06-D3": -0.46, "ωB97M-V": -0.38}, {"member": "SiMe4", "note": "0.7 per nm²; no bond to the surface; its class is unchecked against measurements", "r²SCAN+rVV10": -0.29, "rev-vdW-DF2": -0.28, "RPBE-D3": -0.36, "HSE06-D3": -0.4, "ωB97M-V": -0.34}, {"member": "Si(OEt)4", "note": "0.7 per nm²; no bond to the surface; its class is unchecked against measurements", "r²SCAN+rVV10": -0.75, "rev-vdW-DF2": -0.66, "RPBE-D3": -0.74, "HSE06-D3": -0.86, "ωB97M-V": -0.85}], "agreement": {"margin": 0.05, "all methods": {"on_each_member's_sign": {"agree": 5, "disagree": 0}, "on_each_pair's_order": {"agree": 7, "disagree": 0, "too_close_to_tell": 3}}, "rev-vdW-DF2 against r²SCAN+rVV10": {"on_each_member's_sign": {"agree": 5, "disagree": 0}, "on_each_pair's_order": {"agree": 7, "disagree": 0, "too_close_to_tell": 3}, "mean_difference": 0.044, "mean_absolute_difference_as_percent_of_the_mean_size": 12.0, "mean_absolute_difference_in_changes_between_members_as_percent_of_their_mean_size": 20.5}, "RPBE-D3 against r²SCAN+rVV10": {"on_each_member's_sign": {"agree": 5, "disagree": 0}, "on_each_pair's_order": {"agree": 7, "disagree": 0, "too_close_to_tell": 3}, "mean_difference": -0.006, "mean_absolute_difference_as_percent_of_the_mean_size": 10.4, "mean_absolute_difference_in_changes_between_members_as_percent_of_their_mean_size": 25.4}, "HSE06-D3 against r²SCAN+rVV10": {"on_each_member's_sign": {"agree": 5, "disagree": 0}, "on_each_pair's_order": {"agree": 7, "disagree": 0, "too_close_to_tell": 3}, "mean_difference": -0.08, "mean_absolute_difference_as_percent_of_the_mean_size": 23.0, "mean_absolute_difference_in_changes_between_members_as_percent_of_their_mean_size": 24.6}, "ωB97M-V against r²SCAN+rVV10": {"on_each_member's_sign": {"agree": 5, "disagree": 0}, "on_each_pair's_order": {"agree": 8, "disagree": 0, "too_close_to_tell": 2}, "mean_difference": -0.042, "mean_absolute_difference_as_percent_of_the_mean_size": 12.6, "mean_absolute_difference_in_changes_between_members_as_percent_of_their_mean_size": 19.7}}}]}